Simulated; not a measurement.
{"property": "energy of slip along a plane", "host": "CuBe", "host_structure": "B2", "slip": "slip by 1/2[1 1 -1] on (1 1 2)", "series": ["The slip by 1/2[1 1 -1] on (1 1 2) in B2 crystals", "Slip in B2 CuBe"], "definition": "It's the generalised stacking-fault energy: the excess over the perfect crystal, for each unit of area, as the crystal above a plane slips on that below. Its highest value is the unstable fault energy, and isn't a dislocation's Peierls barrier. On the straight path the atoms and the cell relax only along the normal. No atom relaxes along the vector, and the plane keeps its smallest cell, so a lower route may exist.", "method": "r²SCAN, with plane waves and PAW, in a leaning periodic cell of 40 atoms with no vacuum, and one slip plane in its 22 Å. The learned potential PET-MAD mapped 99 shifts, up to 0.8 Å to either side of the straight path. It found no route over 4% lower, and r²SCAN's top fell by under 2% when it was shaken and freed sideways. The plane waves faded out smoothly about a cutoff of 450 eV, with Gaussian smearing of 0.2 eV, and energies are taken to zero width. It was relaxed on 9×7×2 k-points, and its energy is on 15×12×2. The DFT code's search for lower electronic states ran on each final structure, on the coarser mesh, and included magnetic ones. PBEsol, RPBE and LDA repeated the highest points and the end as single points on r²SCAN's structures, at 360, 360 and 360 eV. The structures were scaled by 0.997 for PBEsol, 1.018 for RPBE and 0.985 for LDA, which brings the pure host to that functional's own volume. There is no spin–orbit coupling, and no vibration or temperature. Neighbours are listed out to 2.82 Å, or to 1.22 times the nearest one's distance if that is more.", "known_errors": "The energy of slip hasn't been checked against measurements. Cells half as long again moved six curves' tops by 0.3% on average. A search on a wider grid, with about four times the points, found no lower unbroken path for any of 20 curves drawn at random.", "geometry_r2SCAN": {"vector_in_the_printed_cells_ang": [0.0, -2.315, 0.0], "its_length_ang": 2.315, "gap_between_the_atomic_planes_ang": 1.091}, "straight_path": {"highest_energy_mJ_per_m2": {"r2SCAN": 846, "PBEsol": 826, "RPBE": 733, "LDA": 861}, "agreement": "The methods agree on the sign. They span 128, or 16% of their mean size.", "its_share_of_the_vector": 0.52, "steepest_slope_r2SCAN_GPa": 11.43, "curve_r2SCAN": {"share_of_the_vector": [0.1, 0.2, 0.3, 0.4, 0.5, 0.52, 0.6, 0.7, 0.8, 0.9, 1.0], "energy_mJ_per_m2": [85.9, 307, 564, 757, 842, 846, 795, 639, 476, 374, 353], "restoring_stress_GPa": [7.15, 11.14, 10.24, 6.06, 1.24, 0.06, -5.21, -7.49, -6.03, -2.7, 0.81], "expansion_along_the_normal_ang": [-0.02, 0.0, 0.06, 0.12, 0.17, 0.18, 0.2, 0.19, 0.16, 0.11, 0.06], "shortest_distance_across_the_plane_ang": ["Cu–Be 2.26", "Cu–Be 2.24", "Cu–Be 2.26", "Be–Cu 2.28", "Be–Cu 2.32", "Cu–Be 2.32", "Be–Be 2.34", "Be–Be 2.31", "Be–Be 2.29", "Be–Be 2.29", "Be–Be 2.30"]}, "at_the_highest_point_r2SCAN": {"on_the_coarser_mesh_mJ_per_m2": 870, "nearest_inequivalent_atoms": [{"element": "Be", "height_ang": 0.63, "neighbours_ang": "1 Cu at 2.290, 2 Cu at 2.315, 2 Cu at 2.324, 2 Cu at 2.332, 1 Be at 2.360, 2 Be at 2.663, 1 Be at 2.682", "bader_charge_e": 1.38}, {"element": "Cu", "height_ang": 0.64, "neighbours_ang": "2 Be at 2.297, 3 Be at 2.314, 2 Be at 2.324, 1 Cu at 2.433, 1 Cu at 2.641, 2 Cu at 2.682", "bader_charge_e": -1.46}, {"element": "Be", "height_ang": 1.7, "neighbours_ang": "2 Cu at 2.297, 4 Cu at 2.314, 1 Cu at 2.332, 1 Be at 2.360, 2 Be at 2.663, 2 Be at 2.687, 1 Be at 2.695", "bader_charge_e": 1.41}, {"element": "Cu", "height_ang": 1.76, "neighbours_ang": "1 Be at 2.283, 2 Be at 2.303, 2 Be at 2.315, 2 Be at 2.332, 1 Cu at 2.433, 1 Cu at 2.638, 2 Cu at 2.648, 2 Cu at 2.682", "bader_charge_e": -1.32}, {"element": "Cu", "height_ang": 2.78, "neighbours_ang": "1 Be at 2.290, 4 Be at 2.314, 3 Be at 2.330, 1 Cu at 2.641, 2 Cu at 2.648, 2 Cu at 2.681, 1 Cu at 2.700", "bader_charge_e": -1.44}, {"element": "Be", "height_ang": 2.82, "neighbours_ang": "4 Cu at 2.305, 2 Cu at 2.312, 2 Cu at 2.315, 1 Be at 2.658, 2 Be at 2.669, 1 Be at 2.682, 2 Be at 2.687", "bader_charge_e": 1.46}], "cell_ang": [[3.78, 0.0, 0.0], [0.0, 4.629, 0.0], [0.0, 0.339, 22.004]], "atoms_ang": ["Cu 1.890 3.086 0.566", "Be 1.890 0.772 0.566", "Cu 0.000 1.543 1.659", "Be 0.000 3.858 1.659", "Cu 1.890 4.629 2.750", "Be 1.890 2.315 2.750", "Cu 0.000 3.086 3.842", "Be 0.000 0.772 3.840", "Cu 1.890 1.543 4.936", "Be 1.890 3.858 4.934", "Cu 0.000 4.629 6.018", "Be 0.000 2.315 6.031", "Cu 1.890 3.086 7.121", "Be 1.890 0.772 7.111", "Cu 0.000 1.543 8.233", "Be 0.000 3.858 8.194", "Cu 1.890 4.629 9.261", "Be 1.890 2.315 9.321", "Cu 0.000 3.086 10.375", "Be 0.000 0.772 10.389", "Cu 1.890 0.339 11.670", "Be 1.890 2.654 11.657", "Cu 0.000 3.426 12.785", "Be 0.000 1.111 12.724", "Cu 1.890 1.883 13.813", "Be 1.890 4.197 13.851", "Cu 0.000 0.339 14.925", "Be 0.000 2.654 14.934", "Cu 1.890 3.426 16.028", "Be 1.890 1.111 16.015", "Cu 0.000 1.883 17.110", "Be 0.000 4.197 17.112", "Cu 1.890 0.339 18.204", "Be 1.890 2.654 18.206", "Cu 0.000 3.426 19.296", "Be 0.000 1.111 19.296", "Cu 1.890 1.883 20.387", "Be 1.890 4.197 20.387", "Cu 0.000 0.339 21.480", "Be 0.000 2.654 21.479"]}}, "energy_at_the_straight_path's_end_mJ_per_m2": {"r2SCAN": 353, "PBEsol": 385, "RPBE": 347, "LDA": 413}, "perfect_crystal_r2SCAN": {"space_group": "Pm-3m (221)", "unstrained_cell_to_which_the_indices_refer": {"a_ang": 2.673, "b_ang": 2.673, "c_ang": 2.673, "alpha": 90.0, "beta": 90.0, "gamma": 90.0}, "bulk_modulus_at_fixed_shape_and_sites_GPa": 154, "atoms": [{"element": "Cu", "neighbours_ang": "8 Be at 2.315, 6 Cu at 2.673", "bader_charge_e": -1.45}, {"element": "Be", "neighbours_ang": "8 Cu at 2.315, 6 Be at 2.673", "bader_charge_e": 1.45}]}, "run_times": ["r²SCAN relaxation of the perfect crystal, in the DFT code (2 atoms): 13 s on 8 vCPUs (AMD EPYC).", "a search of paths of slip on the learned potential PET-MAD (24 atoms): 32 s on 16 vCPUs (AMD EPYC).", "r²SCAN single points of the perfect crystal, in the DFT code (40 atoms): 648 s on 8 vCPUs (Intel Xeon).", "r²SCAN relaxations and single points along a slip, in the DFT code, 12 runs (40 atoms): 154 to 882 s each on 16 vCPUs (AMD EPYC, AMD EPYC 9755, Intel Xeon 6975P-C, Intel Xeon Platinum 8488C).", "PBEsol search for the perfect crystal's volume, in the DFT code (2 atoms): 5 s on 8 vCPUs (AMD EPYC 9755).", "PBEsol single points on r²SCAN's structures, in the DFT code (40 atoms): 226 s on 16 vCPUs (Intel Xeon Platinum 8488C).", "RPBE search for the perfect crystal's volume, in the DFT code (2 atoms): 7 s on 8 vCPUs (AMD EPYC 9755).", "RPBE single points on r²SCAN's structures, in the DFT code (40 atoms): 118 s on 16 vCPUs (AMD EPYC).", "LDA search for the perfect crystal's volume, in the DFT code (2 atoms): 15 s on 8 vCPUs (AMD EPYC 9755).", "LDA single points on r²SCAN's structures, in the DFT code (40 atoms): 152 s on 16 vCPUs (Intel Xeon 6975P-C)."]}